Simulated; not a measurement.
{"material": "P-4m2 AlInAs₂(100) [zincblende (110)] on P2₁/m TiS₃(001)", "family": "junctions of semiconductors and insulators", "design": {"substrate": "TiS3", "film": "AlInAs2", "fit": 1}, "method": "One abrupt interface between two stoichiometric slabs in vacuum, at 0 K, with the film strained to the substrate. Indices are on the axes of each space group's standard setting. Each crystal was relaxed beforehand in r²SCAN+rVV10 in VASP. The learned potential PET-MAD ranked its faces and endings, and with D3 chose the arrangement, and but for magnetic metals and some other magnets set the film's thinning and inner displacements and each slab's far face, which DFT holds as they are. r²SCAN+rVV10 in our DFT code (PAW, 480 eV, dipole correction) relaxed up to 6 Å on each side of the interface, and the same atoms of each slab alone, for up to three pairs of endings. The values are those of the pair with the highest work of separation less the cost of its two cuts, which is the potential's less what the bare slabs gain in DFT. Band edges are those of the unstrained bulk crystals in HSE06, plus any spin–orbit shift from r²SCAN in VASP, lined up by the atoms' potentials in each slab's middle, and followed to the interface along any field there.", "check_against_measurements": {"summary": "The valence offsets were compared with published measurements on 103 pairs, whatever face was measured, and the conduction offsets on 40, many of them derived from measured gaps. They were 0.91 and 0.93 eV off (root mean square). Half of the valence offsets were within 0.38 eV, but 19 missed by over 1 eV, and the worst by 3.9 eV. Sorted afterwards, those with a face that is said to be made neutral by a partly filled plane, or with a warning of a field, did no better than predicting no change, and those with a gap of over 6 eV were about 1.2 eV off. The work and the dipole are unchecked. About a fifth of the library was added after this comparison: most of its magnets, ordered alloys and semimetals, every crystal of over 24 atoms, and those with Pr, Nd or a noble gas.", "properties": {"valence offset": {"bar": "missed, with a mean error in a change of 0.92 eV, against a bar of 0.35 and 1.76 for predicting no change", "least_change_taken_as_resolved": "0.95 eV"}, "conduction offset": {"bar": "missed, with a mean error in a change of 0.70 eV, against a bar of 0.35 and 1.42 for predicting no change", "least_change_taken_as_resolved": "0.95 eV"}}}, "warnings": ["Under this face, AlInAs₂'s ordered cell has planes with unlike shares of In and Al, where a random alloy's are alike. So its bare levels and the values belong to this ordering and ending, and needn't be the alloy's.", "AlInAs₂ is a small ordered cell, which stands for a crystal whose mixed atoms are usually disordered. Its gap and band edges may differ from a random one's by a few tenths of an eV.", "Nothing tests how far the two crystals would react in time, or whether this interface could be grown. Other faces, endings or oxygen contents can give very different values."], "substrate": {"formula": "TiS3", "space_group": "P2_1/m", "lattice_lengths_A": [4.988, 3.403, 8.81], "face": "(001)", "cells_in_the_ending": 1, "outer_planes_before_relaxing": "S₂, Ti at 1.5 Å, S at 2.4 Å", "on_the_relaxed_bare_face": "each element's outermost atom lies at a depth of 0.0 Å for S and 1.5 Å for Ti", "hse06_gap_eV": 1.09, "r2scan_rvv10_gap_without_spin_orbit_coupling_eV": 0.49, "spin_orbit_coupling_included": false, "bare_ionisation_energy_eV": 5.85, "bare_electron_affinity_eV": 4.76}, "film": {"formula": "AlInAs2", "space_group": "P-4m2", "lattice_lengths_A": [4.14, 4.14, 5.898], "face": "(100)", "cells_in_the_ending": 1, "outer_planes_before_relaxing": "AlAs, InAs at 2.1 Å", "on_the_relaxed_bare_face": "each element's outermost atom lies at a depth of 0.0 Å for As, 0.7 Å for Al and 2.2 Å for In", "note": "The lattice lengths are the unstrained crystal's, and the bare levels the strained film's.", "hse06_gap_eV": 1.4, "r2scan_rvv10_gap_without_spin_orbit_coupling_eV": 1.22, "spin_orbit_coupling_included": true, "bare_ionisation_energy_eV": 5.51, "bare_electron_affinity_eV": 4.12}, "fit": "2 cells of AlInAs₂(100) on 3 of TiS₃(001), with [001] along [1-10], in 50.9 Å² and 120 atoms; the film is strained by +3.9% and +0.4% in the plane and −1.3% along its normal", "values": {"valence_offset_eV": -0.54, "conduction_offset_eV": -0.23, "work_of_separation_J_per_m2": 0.4, "shortest_distance_across_A": 2.28, "interface_dipole_eV": -0.87, "alignment": "staggered (type II), with the lower conduction edge in AlInAs₂ and the higher valence edge in TiS₃"}, "standard_errors": {}, "definitions": {"valence_offset_eV": "The film's valence edge less the substrate's.", "conduction_offset_eV": "The film's conduction edge less the substrate's.", "work_of_separation_J_per_m2": "The energy to part the interface into two relaxed slabs, with the film still strained.", "shortest_distance_across_A": "The shortest distance between an atom of the substrate and one of the film.", "interface_dipole_eV": "How far joining raises the film's levels against the substrate's, from where a common vacuum level puts them."}, "search": ["the learned potential PET-MAD, with D3's dispersion, relaxed 32 placings of 2 pairs of endings, and has a work of separation of 0.54 J/m² for this one", "TiS₃ ends, before relaxing and in one cell of its face, in S₂, Ti at 1.5 Å, S at 2.4 Å", "AlInAs₂ ends, before relaxing and in one cell of its face, in AlAs, InAs at 2.1 Å", "AlInAs₂'s indices are on its ordered cell's axes, and its (100) is the (110) face of its parent zincblende"], "other_endings": ["in the same DFT with AlInAs₂ ending in InAs, AlAs at 2.1 Å, which ranks 0.12 J/m² behind: valence offset +0.45 eV, conduction offset +0.76 eV, dipole +0.00 eV and work of separation 0.28 J/m², with a bare ionisation energy of 5.39 eV for AlInAs₂ and As–S nearest across (its joined cell's furthest atom, of In, moved 0.57 Å)"], "bonding": "shortest distance across 2.28 Å (Al–S, the film's atom first); contacts within 1.17 times their covalent radii and 0.7 Å of both atoms' shortest: Al–S 3.9 per nm² at 2.28–2.30 Å, As–S 3.9 per nm² at 2.28–2.53 Å", "structure": {"cell_A": [[3.403, 4.988, 0.0], [-6.806, 4.988, 0.0], [0.0, 0.0, 61.44]], "symbols": "S S Ti S S Ti S S S S Ti S S Ti S S S S Ti S S Ti S S S S Ti S S Ti S S S S Ti S S Ti S S S S Ti S S Ti S S S S Ti S S Ti S S S S Ti S S Ti S S S S Ti S S Ti S S In As Al As In As Al As In As Al As In As Al As In As Al As In As Al As In As Al As In As Al As In As Al As In As Al As In As Al As In As Al As", "substrate_atoms": 72, "positions_from_the_learned_potential_A": [[-5.95, 4.88, 6.85], [-2.56, 6.91, 6.85], [-0.85, 5.89, 8.35], [-4.25, 3.4, 9.25], [-2.55, 5.89, 10.11], [-2.55, 8.38, 11.01], [-0.85, 7.36, 12.5], [-4.25, 4.4, 12.52], [-2.55, 6.02, 15.56], [-2.55, 8.05, 15.59], [-0.85, 7.02, 17.07], [-4.25, 4.53, 17.97], [-2.55, 7.02, 18.85], [-5.96, 4.53, 19.74], [-4.25, 3.51, 21.23], [-0.85, 5.53, 21.26], [-2.55, 7.16, 24.3], [-2.55, 9.18, 24.32], [-4.25, 3.17, 25.81], [-0.85, 5.67, 26.75], [-2.53, 8.15, 27.56], [-2.58, 5.71, 28.52], [-4.25, 4.45, 29.88], [-0.81, 6.71, 30.0], [0.86, 4.88, 6.85], [0.84, 1.92, 6.85], [-4.25, 5.89, 8.35], [-4.25, 8.39, 9.25], [-5.95, 5.89, 10.11], [0.85, 3.39, 11.01], [-4.25, 7.36, 12.5], [2.55, 4.4, 12.52], [-5.96, 6.02, 15.56], [0.85, 3.06, 15.59], [-4.25, 7.02, 17.07], [2.55, 4.53, 17.97], [0.85, 2.03, 18.85], [0.85, 4.53, 19.74], [-4.25, 8.49, 21.23], [-4.25, 5.53, 21.26], [0.85, 2.17, 24.3], [0.85, 4.2, 24.32], [-4.25, 8.16, 25.81], [-4.26, 5.67, 26.74], [0.83, 3.16, 27.57], [-5.93, 5.67, 28.54], [2.58, 4.13, 29.93], [-4.23, 6.96, 29.97], [-2.55, 4.88, 6.85], [-2.56, 1.92, 6.85], [-0.85, 0.9, 8.35], [-0.85, 3.4, 9.25], [0.85, 5.89, 10.11], [-2.55, 3.39, 11.01], [-0.85, 2.37, 12.5], [-0.85, 4.4, 12.52], [0.85, 6.02, 15.56], [-2.55, 3.06, 15.59], [-0.85, 2.03, 17.07], [-0.85, 4.53, 17.97], [-2.55, 2.03, 18.85], [-2.55, 4.53, 19.74], [-0.85, 3.51, 21.23], [2.55, 5.53, 21.26], [-2.55, 2.17, 24.3], [-2.55, 4.2, 24.32], [-0.85, 3.17, 25.81], [-0.83, 0.65, 26.76], [-2.56, 3.17, 27.57], [0.86, 5.6, 28.5], [-0.86, 4.6, 30.01], [-0.87, 1.97, 29.84], [-3.47, 6.12, 53.95], [-0.97, 5.98, 54.59], [-0.29, 6.99, 52.45], [-4.62, 4.36, 52.41], [-3.72, 5.77, 50.33], [-1.07, 5.85, 50.36], [-0.3, 6.99, 48.31], [-4.62, 4.36, 48.31], [-3.71, 5.76, 46.26], [-1.08, 5.82, 46.26], [-0.3, 6.99, 44.22], [-4.62, 4.36, 44.22], [-3.71, 5.76, 42.18], [-1.08, 5.82, 42.18], [-0.3, 6.99, 40.13], [-4.62, 4.36, 40.14], [-3.71, 5.76, 38.09], [-1.08, 5.82, 38.09], [-0.28, 6.99, 36.1], [-4.63, 4.34, 36.03], [-3.67, 5.83, 34.1], [-1.09, 5.78, 34.09], [-0.28, 7.06, 32.22], [-4.62, 4.35, 32.16], [-0.07, 3.63, 53.95], [-4.37, 8.47, 54.59], [-3.7, 9.49, 52.45], [-1.21, 1.87, 52.41], [-0.31, 3.28, 50.33], [-4.47, 8.35, 50.36], [-3.7, 9.48, 48.31], [-1.22, 1.87, 48.31], [-0.31, 3.26, 46.26], [-4.48, 8.31, 46.26], [-3.7, 9.48, 44.22], [-1.22, 1.87, 44.22], [-0.31, 3.26, 42.18], [-4.48, 8.31, 42.18], [-3.7, 9.48, 40.13], [-1.22, 1.87, 40.14], [-0.31, 3.26, 38.09], [-4.48, 8.31, 38.09], [-3.7, 9.5, 36.1], [-1.21, 1.87, 36.01], [-0.27, 3.3, 34.01], [-4.48, 8.3, 34.07], [-3.69, 9.48, 32.12], [-1.23, 1.76, 32.1]], "relaxed_positions_A": [[-5.95, 4.88, 6.85], [-2.56, 6.91, 6.85], [-0.85, 5.89, 8.35], [-4.25, 3.4, 9.25], [-2.55, 5.89, 10.11], [-2.55, 8.38, 11.01], [-0.85, 7.36, 12.5], [-4.25, 4.4, 12.52], [-2.55, 6.02, 15.56], [-2.55, 8.05, 15.59], [-0.85, 7.02, 17.07], [-4.25, 4.53, 17.97], [-2.55, 7.02, 18.85], [-5.96, 4.53, 19.74], [-4.25, 3.51, 21.23], [-0.85, 5.53, 21.26], [-2.55, 7.16, 24.3], [-2.55, 9.18, 24.32], [-4.25, 3.17, 25.81], [-0.84, 5.67, 26.77], [-2.54, 8.15, 27.56], [-2.63, 5.7, 28.5], [-4.26, 4.54, 29.8], [-0.83, 6.77, 29.99], [0.86, 4.88, 6.85], [0.84, 1.92, 6.85], [-4.25, 5.89, 8.35], [-4.25, 8.39, 9.25], [-5.95, 5.89, 10.11], [0.85, 3.39, 11.01], [-4.25, 7.36, 12.5], [2.55, 4.4, 12.52], [-5.96, 6.02, 15.56], [0.85, 3.06, 15.59], [-4.25, 7.02, 17.07], [2.55, 4.53, 17.97], [0.85, 2.03, 18.85], [0.85, 4.53, 19.74], [-4.25, 8.49, 21.23], [-4.25, 5.53, 21.26], [0.85, 2.17, 24.3], [0.85, 4.2, 24.32], [-4.25, 8.16, 25.81], [-4.27, 5.7, 26.7], [0.84, 3.17, 27.58], [-5.89, 5.68, 28.55], [2.59, 4.18, 29.92], [-4.24, 6.84, 30.03], [-2.55, 4.88, 6.85], [-2.56, 1.92, 6.85], [-0.85, 0.9, 8.35], [-0.85, 3.4, 9.25], [0.85, 5.89, 10.11], [-2.55, 3.39, 11.01], [-0.85, 2.37, 12.5], [-0.85, 4.4, 12.52], [0.85, 6.02, 15.56], [-2.55, 3.06, 15.59], [-0.85, 2.03, 17.07], [-0.85, 4.53, 17.97], [-2.55, 2.03, 18.85], [-2.55, 4.53, 19.74], [-0.85, 3.51, 21.23], [2.55, 5.53, 21.26], [-2.55, 2.17, 24.3], [-2.55, 4.2, 24.32], [-0.85, 3.17, 25.81], [-0.86, 0.67, 26.77], [-2.56, 3.18, 27.57], [0.87, 5.63, 28.52], [-0.86, 4.63, 30.04], [-0.86, 2.05, 29.88], [-3.48, 6.11, 54.03], [-0.97, 5.96, 54.68], [-0.3, 6.98, 52.54], [-4.62, 4.35, 52.5], [-3.72, 5.76, 50.41], [-1.08, 5.84, 50.45], [-0.31, 6.98, 48.39], [-4.63, 4.35, 48.39], [-3.72, 5.74, 46.35], [-1.08, 5.8, 46.35], [-0.31, 6.98, 44.31], [-4.63, 4.35, 44.31], [-3.72, 5.74, 42.26], [-1.08, 5.8, 42.26], [-0.31, 6.98, 40.22], [-4.63, 4.35, 40.22], [-3.72, 5.74, 38.18], [-1.08, 5.8, 38.18], [-0.29, 6.98, 36.15], [-4.63, 4.34, 36.16], [-3.72, 5.81, 34.17], [-1.11, 5.77, 34.14], [-0.34, 7.05, 32.22], [-4.64, 4.31, 32.29], [-0.07, 3.61, 54.03], [-4.38, 8.46, 54.68], [-3.7, 9.47, 52.54], [-1.22, 1.85, 52.5], [-0.32, 3.26, 50.41], [-4.48, 8.33, 50.45], [-3.71, 9.47, 48.39], [-1.23, 1.85, 48.39], [-0.32, 3.25, 46.35], [-4.49, 8.3, 46.35], [-3.71, 9.47, 44.31], [-1.23, 1.85, 44.31], [-0.32, 3.25, 42.26], [-4.49, 8.3, 42.26], [-3.71, 9.47, 40.22], [-1.23, 1.85, 40.22], [-0.32, 3.25, 38.18], [-4.49, 8.3, 38.18], [-3.71, 9.49, 36.14], [-1.21, 1.86, 36.09], [-0.3, 3.28, 34.02], [-4.51, 8.3, 34.11], [-3.67, 9.45, 32.11], [-1.27, 1.73, 32.1]], "largest_force_eV_per_A": 0.095}, "run_times": ["structure search with the learned potential PET-MAD and D3 (120 atoms): 175 s on 16 vCPUs (AMD EPYC).", "r²SCAN+rVV10 potentials and edges of a bulk crystal in our DFT code, 2 runs (4 to 8 atoms): 4 s each on 16 vCPUs (AMD EPYC).", "HSE06 band edges of a bulk crystal in our DFT code, 2 runs (4 to 8 atoms): 6 to 7 s each on 16 vCPUs (AMD EPYC).", "r²SCAN+rVV10 relaxation of a slab in our DFT code, 5 runs (48 to 120 atoms): 24 to 2,168 s each on 16 vCPUs (AMD EPYC, Intel Xeon).", "r²SCAN+rVV10 single point of a slab in our DFT code, 5 runs (48 to 120 atoms): 39 to 174 s each on 16 vCPUs (AMD EPYC)."]}